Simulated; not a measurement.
{"property": "how strain changes a point defect's energies", "host": "α-Al2O3", "formula": "Al2O3", "defect": "N on a site of O paired with a vacancy of O", "symbol": "N_O–v_O", "method": "Plane-wave PAW DFT, in a supercell of 190 sites with one k-point away from Γ, Gaussian smearing of 0.01 eV and no symmetry, at 0 K and without vibrations, dispersion or spin–orbit coupling. Each charge starts from its own lowest site, structure and spin, which a search of many sites, rebonded shapes and random moves had found in r²SCAN and HSE06, without strain and with an older build. HSE06 relaxed the atoms to 0.005 eV/Å without strain, and to 0.01 at each strain of the series. DD-r²SCAN and r²SCAN each moved the atoms again, without strain. Each method has its own lattice and elastic constants, and its cutoff's middle is 510 eV in HSE06, 570 eV in DD-r²SCAN and 570 eV in r²SCAN. DD-r²SCAN is a dielectric-dependent global hybrid on r²SCAN, whose 32.2% of exact exchange is the inverse of r²SCAN's optical permittivity. G₀W₀ gives only the slope of the host's gap, on r²SCAN's orbitals and lattice and among 4×4×4 k-points. Each relaxed cell was searched for lower electronic states, with an open shell's net spin held. A strained one starts from the unstrained structure and magnetic order, so another form may come lower under strain. Dipoles come from the stress less the perfect supercell's, averaged over the defect's own symmetry. Charged formation energies have Kumagai and Oba's correction, with r²SCAN's static permittivity and its slope in the strain. Their dipoles take the band edge's own slope, in place of the program's estimated offset.", "known_error": "Against measurements, and as a share of their mean size, HSE06 missed the volumes of 12 dopants in Si, Ge, GaAs and diamond by 20% on average, the pressure shifts of 16 levels in Si, Ge, GaAs and InP by 19%, and the traceless dipoles of 6 defects in Si and diamond by 26%, with every clear sign right. Most of those levels' shifts are largely the band's own. No other host was checked, and so no oxide or nitride.", "definitions": "Strain and stress are positive in tension. The conventional cell's a lies along x and its b in the plane of x and y, and tensors are listed as xx, yy, zz, yz, xz and xy. The elastic dipole is minus the formation energy's slope in the strain, with the atoms' chemical potentials fixed. The relaxation volume is that energy's slope in the pressure, where 1 Å³ is 6.24 meV/GPa. It's the crystal's change of volume at a fixed number of sites. An atom's listed neighbours are only its nearest, and may leave out bonds that are over about a tenth longer. So these volumes and the series leave out the new site that a vacancy's atom may take elsewhere, which its formation volume and enthalpy would include. A charged defect's values depend on where its electrons go, and have the Fermi level tied to the valence band's top unless they name the conduction band. Where a strain splits either edge, dipoles and slopes take its mean, while the series takes the highest valence state and the lowest conduction one. Under biaxial strain the crystal is a film on the named plane with a free face, and under uniaxial stress a bar along the named direction with free sides, both by linear elasticity. Slopes are for the printed orientation under each equivalent plane or direction. The series takes at each sign the one that lowers the energy most, as if the defect could turn. Each charge is oriented and turned by itself, so the difference of two charges' printed slopes needn't be a level's. The values hold only for the printed form and its copies under the host's symmetry. Any form on an unlike site or along an unlike bond wasn't strained, though it can lie close in energy and have slopes of the other sign.", "notes": ["By the search it can also take the charge +2, +3 and +4, at which it wasn't strained.", "All the methods share a supercell and k-point that needn't have the host's symmetry. Where an unpaired electron has nearly equal orbitals to choose from, that can pick one or turn the dipole."], "host_crystal": {"space_group": "R-3c", "a_b_c_Å": {"HSE06": [4.753, 4.753, 12.98], "DD-r²SCAN": [4.719, 4.719, 12.89], "r²SCAN": [4.759, 4.759, 12.996]}, "volume_per_atom_Å3": {"HSE06": 8.46, "DD-r²SCAN": 8.29, "r²SCAN": 8.5}, "bulk_modulus_GPa": {"HSE06": 258, "DD-r²SCAN": 277, "r²SCAN": 255}, "elastic_constants_in_HSE06_GPa": {"C11": 500, "C12": 166, "C13": 121, "C14": 21, "C24": -21, "C33": 503, "C44": 150, "C56": 21, "C66": 167}, "band_gap_eV": {"HSE06": 8.17, "DD-r²SCAN": 10.51, "r²SCAN": 7.15}, "gap_under_pressure_meV_per_GPa": {"HSE06": 51.3, "DD-r²SCAN": 50.2, "r²SCAN": 49.6, "G₀W₀": 56.8}, "dipole_to_add_per_unit_charge_for_the_conduction_band_in_HSE06_eV": [17.6, 17.6, 5.3, 0.0, 0.0, 0.0]}, "states": [{"charge": 1, "net_spin_μB": 0, "structure_in_HSE06": {"point_group_within_0.1_Å": "1", "in_words": "One N has 4 Al at 1.84 to 1.93 Å, and lies 0.20 Å from a site of O, which in the perfect crystal has 4 neighbours at a mean 1.91 Å. A site of O, which in the perfect crystal has 4 neighbours at a mean 1.91 Å, is empty, with 4 Al at 2.13 Å from its middle.", "nearest_atoms_Å": ["N -1.00 -0.58 0.01", "Al -0.42 -2.12 -0.81", "Al -0.58 0.55 1.42", "Al -0.60 0.56 -1.42", "Al -2.76 -0.78 0.78", "Al 2.05 2.15 -1.01", "Al 2.04 -0.99 0.99"]}, "Bader_charges_and_volumes_in_HSE06": "N -2.41 e and 15.7 Å³; the perfect host's Al +2.59 e and 3.1 Å³; the perfect host's O -1.72 e and 12.0 Å³", "elastic_dipole_eV": {"HSE06": [2.9, 6.1, 13.6, -3.8, -0.6, -2.9], "DD-r²SCAN": [3.1, 6.5, 14.1, -3.9, -0.7, -3.1], "r²SCAN": [2.9, 6.1, 13.7, -3.6, -0.7, -2.9]}, "relaxation_volume_Å3": {"HSE06": 4.8, "DD-r²SCAN": 4.7, "r²SCAN": 4.9}, "relaxation_volume_with_the_Fermi_level_at_the_conduction_band_Å3": {"HSE06": 13.0, "DD-r²SCAN": 12.8, "r²SCAN": 12.8}, "slopes_of_the_formation_energy": {"meV_per_%_of_biaxial_strain": {"(0 0 1)": {"HSE06": -25, "DD-r²SCAN": -28, "r²SCAN": -25}}, "meV_per_%_of_strain_under_uniaxial_stress": {"[1 0 0]": {"HSE06": 5, "DD-r²SCAN": 4, "r²SCAN": 5}, "[0 1 0]": {"HSE06": -47, "DD-r²SCAN": -50, "r²SCAN": -48}, "[1 1 0]": {"HSE06": 16, "DD-r²SCAN": 16, "r²SCAN": 16}}}}, {"charge": 0, "net_spin_μB": 1, "structure_in_HSE06": {"point_group_within_0.04_Å": "1", "in_words": "One N has 4 Al at 1.83 to 1.88 Å, and lies on a site of O, which in the perfect crystal has 4 neighbours at a mean 1.91 Å. A site of O, which in the perfect crystal has 4 neighbours at a mean 1.91 Å, is empty, with 4 Al at 1.93 to 2.07 Å from its middle. The largest moments, in μB, are 0.22 on Al and 0.20 on Al.", "nearest_atoms_Å": ["N -1.04 -0.60 0.00", "Al -0.40 -2.11 -0.81", "Al -0.51 0.57 1.36", "Al -0.51 0.56 -1.37", "Al -2.74 -0.77 0.79", "Al 2.00 2.02 -0.90", "Al 2.00 -0.84 0.90"]}, "Bader_charges_and_volumes_in_HSE06": "N -2.47 e and 14.9 Å³", "elastic_dipole_eV": {"HSE06": [4.7, 3.5, 4.4, -0.3, -0.3, -2.0], "DD-r²SCAN": [5.0, 3.7, 4.6, -0.2, -0.4, -2.1], "r²SCAN": [4.5, 3.4, 4.4, -0.3, -0.3, -2.1]}, "relaxation_volume_Å3": {"HSE06": 2.6, "DD-r²SCAN": 2.6, "r²SCAN": 2.6}, "slopes_of_the_formation_energy": {"meV_per_%_of_biaxial_strain": {"(0 0 1)": {"HSE06": -61, "DD-r²SCAN": -64, "r²SCAN": -59}}, "meV_per_%_of_strain_under_uniaxial_stress": {"[1 0 0]": {"HSE06": -30, "DD-r²SCAN": -31, "r²SCAN": -28}, "[0 1 0]": {"HSE06": -40, "DD-r²SCAN": -41, "r²SCAN": -40}, "[1 1 0]": {"HSE06": 5, "DD-r²SCAN": 5, "r²SCAN": 6}}}}, {"charge": -1, "net_spin_μB": 0, "structure_in_HSE06": {"point_group_within_0.1_Å": "1", "in_words": "One N has 4 Al at 1.82 to 1.88 Å, and lies on a site of O, which in the perfect crystal has 4 neighbours at a mean 1.91 Å. A site of O, which in the perfect crystal has 4 neighbours at a mean 1.91 Å, is empty, with 2 Al at 1.70 to 1.71 Å and 2 Al at 2.00 to 2.01 Å from its middle.", "nearest_atoms_Å": ["N -1.07 -0.61 0.00", "Al 1.93 1.87 -0.76", "Al 1.93 -0.66 0.76", "Al -0.39 -2.10 -0.80", "Al -2.72 -0.76 0.79", "Al -0.44 0.56 -1.32", "Al -0.45 0.58 1.31"]}, "Bader_charges_and_volumes_in_HSE06": "N -2.47 e and 14.4 Å³", "elastic_dipole_eV": {"HSE06": [8.1, 3.3, -2.4, 1.7, -0.3, -1.4], "DD-r²SCAN": [8.5, 3.6, -2.3, 1.8, -0.4, -1.5], "r²SCAN": [8.0, 3.2, -2.5, 1.6, -0.4, -1.4]}, "relaxation_volume_Å3": {"HSE06": 1.8, "DD-r²SCAN": 1.8, "r²SCAN": 1.7}, "relaxation_volume_with_the_Fermi_level_at_the_conduction_band_Å3": {"HSE06": -6.5, "DD-r²SCAN": -6.3, "r²SCAN": -6.2}, "slopes_of_the_formation_energy": {"meV_per_%_of_biaxial_strain": {"(0 0 1)": {"HSE06": -126, "DD-r²SCAN": -132, "r²SCAN": -124}}, "meV_per_%_of_strain_under_uniaxial_stress": {"[1 0 0]": {"HSE06": -73, "DD-r²SCAN": -76, "r²SCAN": -72}, "[0 1 0]": {"HSE06": -45, "DD-r²SCAN": -48, "r²SCAN": -45}, "[1 1 0]": {"HSE06": -14, "DD-r²SCAN": -16, "r²SCAN": -14}}}}], "levels": [{"transition": "(+1/0)", "above_the_valence_band_eV": {"HSE06": 4.08, "DD-r²SCAN": 5.09, "r²SCAN": 3.24}, "growth_of_its_distance_from_the_valence_band_meV_per_GPa": {"HSE06": -14, "DD-r²SCAN": -13, "r²SCAN": -14}, "growth_of_its_distance_from_the_conduction_band_meV_per_GPa": {"HSE06": 65, "DD-r²SCAN": 64, "r²SCAN": 64}}, {"transition": "(0/-1)", "above_the_valence_band_eV": {"HSE06": 4.64, "DD-r²SCAN": 5.86, "r²SCAN": 3.93}, "growth_of_its_distance_from_the_valence_band_meV_per_GPa": {"HSE06": -5, "DD-r²SCAN": -5, "r²SCAN": -5}, "growth_of_its_distance_from_the_conduction_band_meV_per_GPa": {"HSE06": 57, "DD-r²SCAN": 55, "r²SCAN": 55}}], "agreement_of_the_methods": "Each of the defect's volumes and slopes has 3 methods. Of the 19 that aren't close to zero, they agree on every sign, and their range is a median 5% of the largest size. They agree on the order of the charges' volumes.", "series_in_HSE06": {"hydrostatic_pressure": {"volume_change_%": [-1.5, 0.0, 1.5], "pressure_GPa": [3.99, 0.0, -3.74], "band_gap_eV": [8.369, 8.17, 7.973], "charge_+1": {"change_in_formation_energy_meV": [114, 0, -118], "the_same_at_the_conduction_band_meV": [312, 0, -315], "mean_distance_from_N_to_its_4_nearest_Al_Å": [1.867, 1.875, 1.883], "mean_distance_from_an_empty_site_of_O_to_its_neighbours_Å": [2.117, 2.134, 2.151]}, "charge_0": {"change_in_formation_energy_meV": [60, 0, -66], "mean_distance_from_N_to_its_4_nearest_Al_Å": [1.854, 1.862, 1.87], "mean_distance_from_an_empty_site_of_O_to_its_neighbours_Å": [1.987, 2.004, 2.021]}, "charge_-1": {"change_in_formation_energy_meV": [39, 0, -46], "mean_distance_from_N_to_its_4_nearest_Al_Å": [1.847, 1.855, 1.863], "mean_distance_from_an_empty_site_of_O_to_its_neighbours_Å": [1.839, 1.854, 1.868]}, "(+1/0)_above_the_valence_band_eV": [4.031, 4.085, 4.137], "(0/-1)_above_the_valence_band_eV": [4.624, 4.645, 4.665]}, "biaxial_strain_on_(0 0 1)": {"strain_%": [-2.0, -1.0, 0.0, 1.0, 2.0], "stress_GPa": [-13.01, -6.29, 0.0, 5.88, 11.37], "volume_change_per_unit_strain": 1.52, "band_gap_eV": [8.594, 8.408, 8.17, 7.843, 7.519], "rise_of_the_valence_top_beyond_its_mean_slope_meV": [222, 88, 0, -2, -6], "charge_+1": {"change_in_formation_energy_meV": [232, 103, 0, -35, -92], "the_same_at_the_conduction_band_meV": [656, 341, 0, -362, -742], "mean_distance_from_N_to_its_4_nearest_Al_Å": [1.861, 1.868, 1.875, 1.882, 1.889], "mean_distance_from_an_empty_site_of_O_to_its_neighbours_Å": [2.096, 2.115, 2.134, 2.152, 2.171]}, "charge_0": {"change_in_formation_energy_meV": [93, 54, 0, -68, -149], "mean_distance_from_N_to_its_4_nearest_Al_Å": [1.846, 1.854, 1.862, 1.87, 1.878], "mean_distance_from_an_empty_site_of_O_to_its_neighbours_Å": [1.967, 1.985, 2.004, 2.022, 2.041]}, "charge_-1": {"change_in_formation_energy_meV": [8, 33, 0, -130, -266], "mean_distance_from_N_to_its_4_nearest_Al_Å": [1.838, 1.846, 1.855, 1.863, 1.872], "mean_distance_from_an_empty_site_of_O_to_its_neighbours_Å": [1.822, 1.838, 1.854, 1.87, 1.887]}, "(+1/0)_above_the_valence_band_eV": [3.945, 4.036, 4.085, 4.052, 4.027], "(0/-1)_above_the_valence_band_eV": [4.559, 4.624, 4.645, 4.583, 4.528]}, "uniaxial_stress_along_[1 0 0]_unless_another_is_named": {"strain_%": [-1.0, 0.0, 1.0], "stress_GPa": [-4.3, 0.0, 4.23], "volume_change_per_unit_strain": 0.53, "band_gap_eV": [8.242, 8.17, 8.053], "rise_of_the_valence_top_beyond_its_mean_slope_meV": [40, 0, 0], "charge_+1": {"direction": ["[1 1 0]", null, "[0 1 0]"], "change_in_formation_energy_meV": [21, 0, -51], "the_same_at_the_conduction_band_meV": [93, 0, -168], "mean_distance_from_N_to_its_4_nearest_Al_Å": [1.872, 1.875, 1.878], "mean_distance_from_an_empty_site_of_O_to_its_neighbours_Å": [2.129, 2.134, 2.139]}, "charge_0": {"direction": ["[1 1 0]", null, "[0 1 0]"], "change_in_formation_energy_meV": [-7, 0, -42], "mean_distance_from_N_to_its_4_nearest_Al_Å": [1.859, 1.862, 1.865], "mean_distance_from_an_empty_site_of_O_to_its_neighbours_Å": [1.999, 2.004, 2.01]}, "charge_-1": {"direction": ["[1 1 0]", null, "[1 0 0]"], "change_in_formation_energy_meV": [-28, 0, -77], "mean_distance_from_N_to_its_4_nearest_Al_Å": [1.851, 1.855, 1.857], "mean_distance_from_an_empty_site_of_O_to_its_neighbours_Å": [1.849, 1.854, 1.861]}, "(+1/0)_above_the_valence_band_eV": [4.057, 4.085, 4.093], "(0/-1)_above_the_valence_band_eV": [4.624, 4.645, 4.61]}}, "run_times": ["HSE06 relaxation and search for lower states of the perfect supercell, in the DFT code (190 atoms): 35 s on one H200.", "HSE06 relaxation and search for lower states, in the DFT code, 3 runs (189 atoms): 23 to 26 s each on one H200.", "HSE06 relaxations and searches for lower states under strain of the perfect supercell, in the DFT code (190 atoms): 43 s on one H100.", "HSE06 relaxations and searches for lower states under strain of the perfect supercell, in the DFT code, 4 runs (190 atoms): 38 to 74 s each on one H200.", "HSE06 relaxations and searches for lower states under strain, in the DFT code, 3 runs (189 atoms): 115 to 154 s each on one H200.", "DD-r²SCAN relaxation and search for lower states of the perfect supercell, in the DFT code (190 atoms): 36 s on one H200.", "DD-r²SCAN relaxation and search for lower states, in the DFT code, 3 runs (189 atoms): 34 to 41 s each on one H200.", "r²SCAN relaxation and search for lower states of the perfect supercell, in the DFT code (190 atoms): 118 s on 8 vCPUs (AMD EPYC).", "r²SCAN relaxation and search for lower states, in the DFT code, 3 runs (189 atoms): 93 to 829 s each on 8 vCPUs (AMD EPYC, Intel Xeon)."]}